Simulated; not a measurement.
{"series": "Adsorption of the compounds MH4 on hydroxylated rutile SnO₂(110), with 4.7 terminal OH and 4.7 bridging OH per nm²", "what_changes": "the central atom M", "about": "These values are gathered from the members' own records, and the series may have further members that aren't given here. A pair of members is compared in the methods that have both. The methods disagree on it if two put it in opposite orders, each by more than any stated margin, and it's otherwise too close to tell if one is within that margin. Signs are counted likewise. A percentage is null where the mean size is within the margin. Agreement between methods doesn't show that they're right.", "quantities": [{"quantity": "adsorption energy, in eV", "methods_and_checks": ["Plane-wave PAW DFT, with one adsorbate in a periodic slab's cell. A learned potential proposed the poses, r²SCAN+rVV10 relaxed the best, and the other functionals took its lowest structure, which they relaxed again on metals and left as it was elsewhere, so another form may be lower in them. Each value is for the lowest structure found in which the adsorbate stays whole, counted from the clean slab and the free adsorbate, and is negative for binding. A member that reacted in every start, or in effect in its lowest structure, is missing. Reactions weren't searched for and no barrier was calculated, so a member with no remark on a lower product may be only metastable too. Members can also differ in their cell, as each one's coverage shows, and unlike surfaces in their slab's thickness and in how fully they're ended."], "members": [{"member": "CH4", "note": "0.8 per nm²; no bond to the surface; its class is unchecked against measurements", "r²SCAN+rVV10": -0.17, "rev-vdW-DF2": -0.14, "RPBE-D3": -0.16, "HSE06-D3": -0.18, "ωB97M-V": -0.17}, {"member": "SiH4", "note": "0.8 per nm²; no bond to the surface; its class is unchecked against measurements", "r²SCAN+rVV10": -0.25, "rev-vdW-DF2": -0.21, "RPBE-D3": -0.22, "HSE06-D3": -0.31, "ωB97M-V": -0.27}, {"member": "GeH4", "note": "0.8 per nm²; no bond to the surface; its class is unchecked against measurements", "r²SCAN+rVV10": -0.24, "rev-vdW-DF2": -0.2, "RPBE-D3": -0.23, "HSE06-D3": -0.31, "ωB97M-V": -0.27}], "agreement": {"margin": 0.05, "all methods": {"on_each_member's_sign": {"agree": 3, "disagree": 0}, "on_each_pair's_order": {"agree": 2, "disagree": 0, "too_close_to_tell": 1}}, "rev-vdW-DF2 against r²SCAN+rVV10": {"on_each_member's_sign": {"agree": 3, "disagree": 0}, "on_each_pair's_order": {"agree": 2, "disagree": 0, "too_close_to_tell": 1}, "mean_difference": 0.0367, "mean_absolute_difference_as_percent_of_the_mean_size": 16.7, "mean_absolute_difference_in_changes_between_members_as_percent_of_their_mean_size": 12.5}, "RPBE-D3 against r²SCAN+rVV10": {"on_each_member's_sign": {"agree": 3, "disagree": 0}, "on_each_pair's_order": {"agree": 2, "disagree": 0, "too_close_to_tell": 1}, "mean_difference": 0.0167, "mean_absolute_difference_as_percent_of_the_mean_size": 7.6, "mean_absolute_difference_in_changes_between_members_as_percent_of_their_mean_size": 25.0}, "HSE06-D3 against r²SCAN+rVV10": {"on_each_member's_sign": {"agree": 3, "disagree": 0}, "on_each_pair's_order": {"agree": 2, "disagree": 0, "too_close_to_tell": 1}, "mean_difference": -0.0467, "mean_absolute_difference_as_percent_of_the_mean_size": 21.2, "mean_absolute_difference_in_changes_between_members_as_percent_of_their_mean_size": 75.0}, "ωB97M-V against r²SCAN+rVV10": {"on_each_member's_sign": {"agree": 3, "disagree": 0}, "on_each_pair's_order": {"agree": 2, "disagree": 0, "too_close_to_tell": 1}, "mean_difference": -0.0167, "mean_absolute_difference_as_percent_of_the_mean_size": 7.6, "mean_absolute_difference_in_changes_between_members_as_percent_of_their_mean_size": 37.5}}}]}